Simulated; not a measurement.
{"material": "P2/c NiWO₄(010) on R-3 MnTiO₃(0001)", "family": "junctions of semiconductors and insulators", "design": {"substrate": "MnTiO3", "film": "NiWO4", "fit": 1}, "method": "One abrupt interface between two stoichiometric slabs in vacuum, at 0 K, with the film strained to the substrate. Indices are on the axes of each space group's standard setting. Each crystal was relaxed beforehand in r²SCAN+rVV10 in VASP. The learned potential PET-MAD ranked its faces and endings, and with D3 chose the arrangement, and but for magnetic metals and some other magnets set the film's thinning and inner displacements and each slab's far face, which DFT holds as they are. r²SCAN+rVV10 in our DFT code (PAW, 480 eV, dipole correction) relaxed up to 6 Å on each side of the interface, and the same atoms of each slab alone, for up to three pairs of endings. The values are those of the pair with the highest work of separation less the cost of its two cuts, which is the potential's less what the bare slabs gain in DFT. Band edges are those of the unstrained bulk crystals in HSE06, plus any spin–orbit shift from r²SCAN in VASP, lined up by the atoms' potentials in each slab's middle, and followed to the interface along any field there.", "check_against_measurements": {"summary": "The valence offsets were compared with published measurements on 103 pairs, whatever face was measured, and the conduction offsets on 40, many of them derived from measured gaps. They were 0.91 and 0.93 eV off (root mean square). Half of the valence offsets were within 0.38 eV, but 19 missed by over 1 eV, and the worst by 3.9 eV. Sorted afterwards, those with a face that is said to be made neutral by a partly filled plane, or with a warning of a field, did no better than predicting no change, and those with a gap of over 6 eV were about 1.2 eV off. The work and the dipole are unchecked. About a fifth of the library was added after this comparison: most of its magnets, ordered alloys and semimetals, every crystal of over 24 atoms, and those with Pr, Nd or a noble gas.", "properties": {"valence offset": {"bar": "missed, with a mean error in a change of 0.92 eV, against a bar of 0.35 and 1.76 for predicting no change", "least_change_taken_as_resolved": "0.95 eV"}, "conduction offset": {"bar": "missed, with a mean error in a change of 0.70 eV, against a bar of 0.35 and 1.42 for predicting no change", "least_change_taken_as_resolved": "0.95 eV"}}}, "known_limit": "Our DFT code often warns that a k-mesh, which is shifted off Γ, lacks the crystal's symmetry. For 107 bulk crystals with that warning, the HSE06 gaps were within 0.1 eV of VASP's. Its effect on the slabs is untested.", "warnings": ["HSE06 can miss a magnet's gap by over 1 eV. It makes those of iron(III)'s and chromium(III)'s oxides too wide, and those of manganese(II)'s compounds too narrow.", "Only one relative direction of the two magnets' spins was tried.", "Nothing tests how far the two crystals would react in time, or whether this interface could be grown. Other faces, endings or oxygen contents can give very different values."], "substrate": {"formula": "MnTiO3", "space_group": "R-3", "lattice_lengths_A": [5.113, 5.113, 14.144], "face": "(0001)", "cells_in_the_ending": 1, "outer_planes_before_relaxing": "Mn, O₃ at 0.9 Å, Ti at 1.7 Å, Ti at 2.3 Å", "on_the_relaxed_bare_face": "each element's outermost atom lies at a depth of 0.0 Å for Mn, 0.4 Å for O and 1.2 Å for Ti", "space_group_note": "The group is that without the spins. The cell was relaxed in a magnetic order of lower symmetry.", "hse06_gap_eV": 3.36, "r2scan_rvv10_gap_without_spin_orbit_coupling_eV": 1.86, "spin_orbit_coupling_included": false, "bare_ionisation_energy_eV": 5.3, "bare_electron_affinity_eV": 1.94}, "film": {"formula": "NiWO4", "space_group": "P2/c", "lattice_lengths_A": [4.557, 5.634, 4.89], "face": "(010)", "cells_in_the_ending": 1, "outer_planes_before_relaxing": "Ni₂O₄, W₂ at 1.1 Å, O₄ at 1.5 Å, O₄ at 2.7 Å", "on_the_relaxed_bare_face": "each element's outermost atom lies at a depth of 0.0 Å for O, 0.4 Å for Ni and 1.1 Å for W", "note": "The lattice lengths are the unstrained crystal's, and the bare levels the strained film's.", "hse06_gap_eV": 3.89, "r2scan_rvv10_gap_without_spin_orbit_coupling_eV": 2.11, "spin_orbit_coupling_included": false, "bare_ionisation_energy_eV": 7.47, "bare_electron_affinity_eV": 3.58}, "fit": "1 cell of NiWO₄(010) on 2 of MnTiO₃(0001), with [001] along [1-210], in 45.3 Å² and 176 atoms; the film is strained by +4.6% and −2.8% in the plane and +0.0% along its normal", "values": {"valence_offset_eV": -1.46, "conduction_offset_eV": -0.93, "work_of_separation_J_per_m2": 0.99, "shortest_distance_across_A": 2.02, "interface_dipole_eV": 0.71, "alignment": "staggered (type II), with the lower conduction edge in NiWO₄ and the higher valence edge in MnTiO₃"}, "standard_errors": {}, "definitions": {"valence_offset_eV": "The film's valence edge less the substrate's.", "conduction_offset_eV": "The film's conduction edge less the substrate's.", "work_of_separation_J_per_m2": "The energy to part the interface into two relaxed slabs, with the film still strained.", "shortest_distance_across_A": "The shortest distance between an atom of the substrate and one of the film.", "interface_dipole_eV": "How far joining raises the film's levels against the substrate's, from where a common vacuum level puts them."}, "search": ["the learned potential PET-MAD, with D3's dispersion, relaxed 32 placings, and has a work of separation of 1.10 J/m² for this one", "MnTiO₃ ends, before relaxing and in one cell of its face, in Mn, O₃ at 0.9 Å, Ti at 1.7 Å, Ti at 2.3 Å", "NiWO₄ ends, before relaxing and in one cell of its face, in Ni₂O₄, W₂ at 1.1 Å, O₄ at 1.5 Å, O₄ at 2.7 Å", "the potential has no spin, and was given Mg in place of Mn and Mg in place of Ni"], "other_endings": [], "bonding": "shortest distance across 2.02 Å (O–Mn, the film's atom first); contacts within 1.17 times their covalent radii and 0.7 Å of both atoms' shortest: O–Mn 4.4 per nm² at 2.02–2.07 Å, Ni–O 4.4 per nm² at 2.16–2.18 Å", "magnetism": ["bulk MnTiO₃ is antiferromagnetic, with 4.4 µB on Mn, which came lowest from 8 collinear starts in VASP's r²SCAN before it was relaxed, though another nearly ties with it; longer and non-collinear orders weren't tried, and the real crystal's may differ", "in our DFT code's spheres, which differ from VASP's, its magnetic atoms nearest the interface have 3.8 µB on Mn, against 3.8 µB on Mn at the bare face; inside the slab they have 4.0 µB on Mn", "MnTiO₃'s cells are counted as magnetic ones, and its slab's moments needn't cancel", "bulk NiWO₄ is antiferromagnetic, with 1.6 µB on Ni, which came lowest from 7 collinear starts in VASP's r²SCAN before it was relaxed, by 11 meV for each magnetic atom; longer and non-collinear orders weren't tried, and the real crystal's may differ", "in our DFT code's spheres, which differ from VASP's, its magnetic atoms nearest the interface have 1.6 µB on Ni, against 1.6 µB on Ni at the bare face; inside the slab they have 1.6 µB on Ni", "NiWO₄'s cells are counted as magnetic ones, and its slab's moments needn't cancel", "NiWO₄'s edges leave out spin–orbit coupling", "with spins started as in the bulk, the joined cell has 0.0 µB, and its parts 0.0"], "moments_of_the_structures_atoms_bohr_magnetons": [3.74, 0.04, 0.04, 0.04, 0.05, 0.01, 0.01, 0.01, 0.01, -3.94, 4.02, 0.0, 0.0, 0.0, -0.03, 0.01, -0.0, -0.0, -0.0, -4.04, 4.04, 0.0, 0.0, 0.0, -0.01, 0.01, -0.0, -0.0, -0.0, -4.03, 4.05, -0.0, -0.0, -0.01, -0.01, -0.03, -0.08, -0.04, -0.04, -3.82, 3.74, 0.04, 0.04, 0.04, 0.05, 0.01, 0.01, 0.01, 0.01, -3.94, 4.02, 0.0, 0.0, 0.0, -0.03, 0.01, -0.0, -0.0, -0.0, -4.04, 4.04, 0.0, 0.0, 0.0, -0.01, 0.02, -0.01, -0.01, -0.0, -4.02, 3.96, -0.0, -0.0, -0.0, -0.02, -0.05, -0.02, 0.0, -0.03, -3.77, -0.03, 0.03, 0.03, -0.03, 1.58, -1.58, 0.0, -0.0, -0.05, 0.05, 0.05, -0.05, 0.02, -0.02, -0.02, 0.02, -0.0, 0.0, 1.65, -1.65, 0.05, -0.05, -0.05, 0.05, -0.05, 0.05, 0.05, -0.05, 1.64, -1.64, 0.0, -0.0, -0.02, 0.02, 0.02, -0.02, 0.02, -0.02, -0.02, 0.02, -0.0, 0.0, 1.64, -1.64, 0.06, -0.06, -0.06, 0.06, -0.06, 0.06, 0.06, -0.06, 1.64, -1.64, 0.0, -0.0, -0.02, 0.02, 0.02, -0.02, 0.02, -0.02, -0.02, 0.02, -0.0, 0.0, 1.63, -1.63, 0.06, -0.06, -0.06, 0.06, -0.06, 0.06, 0.06, -0.06, 1.63, -1.63, -0.0, -0.0, -0.01, 0.01, 0.02, -0.01, 0.03, -0.04, -0.03, 0.02, -0.02, -0.01, 1.57, -1.64, 0.01, -0.04, -0.04, -0.01], "structure": {"cell_A": [[5.113, 0.0, 0.0], [0.0, 8.856, 0.0], [0.0, 0.0, 53.76]], "symbols": "Mn O O O Ti Ti O O O Mn Mn O O O Ti Ti O O O Mn Mn O O O Ti Ti O O O Mn Mn O O O Ti Ti O O O Mn Mn O O O Ti Ti O O O Mn Mn O O O Ti Ti O O O Mn Mn O O O Ti Ti O O O Mn Mn O O O Ti Ti O O O Mn O O O O Ni Ni W W O O O O O O O O W W Ni Ni O O O O O O O O Ni Ni W W O O O O O O O O W W Ni Ni O O O O O O O O Ni Ni W W O O O O O O O O W W Ni Ni O O O O O O O O Ni Ni W W O O O O O O O O W W Ni Ni O O O O", "substrate_atoms": 80, "positions_from_the_learned_potential_A": [[2.55, 4.43, 6.89], [1.65, 2.77, 7.17], [4.13, 1.61, 7.17], [1.88, 0.04, 7.17], [5.11, 2.95, 7.97], [2.55, 1.48, 8.48], [0.86, 1.61, 9.34], [3.52, 2.87, 9.34], [0.73, 4.37, 9.34], [2.56, 4.43, 10.27], [5.11, 2.95, 10.84], [4.24, 1.29, 11.74], [1.56, 0.11, 11.74], [1.88, 3.02, 11.74], [2.56, 1.48, 12.57], [2.56, 4.43, 13.12], [3.43, 0.18, 13.95], [1.0, 1.36, 13.95], [3.24, 2.88, 13.95], [5.11, 2.95, 14.85], [2.56, 1.48, 15.55], [4.24, 4.24, 16.45], [1.56, 3.07, 16.45], [4.43, 1.55, 16.45], [2.56, 4.43, 17.28], [5.11, 2.95, 17.83], [3.43, 3.14, 18.67], [1.0, 4.31, 18.67], [0.68, 1.41, 18.67], [2.57, 1.48, 19.55], [2.53, 4.44, 20.17], [1.72, 2.77, 21.07], [4.18, 1.54, 21.02], [1.8, 0.07, 21.08], [5.1, 2.97, 21.87], [2.57, 1.44, 22.38], [1.07, 1.7, 23.47], [3.65, 2.74, 23.13], [0.72, 4.39, 23.22], [5.05, 0.12, 23.74], [5.11, 8.86, 6.89], [4.21, 7.2, 7.17], [1.57, 6.04, 7.17], [4.44, 4.47, 7.17], [2.55, 7.38, 7.97], [5.11, 5.9, 8.48], [3.42, 6.04, 9.34], [0.97, 7.3, 9.34], [3.28, 8.8, 9.34], [5.11, 0.0, 10.27], [2.56, 7.38, 10.84], [1.68, 5.72, 11.74], [4.11, 4.54, 11.74], [4.43, 7.45, 11.74], [5.11, 5.9, 12.57], [5.11, 8.86, 13.12], [0.88, 4.61, 13.95], [3.56, 5.79, 13.95], [0.68, 7.31, 13.95], [2.56, 7.38, 14.85], [5.11, 5.9, 15.55], [1.68, 8.67, 16.45], [4.11, 7.49, 16.45], [1.88, 5.97, 16.45], [5.11, 8.86, 17.28], [2.56, 7.38, 17.83], [0.88, 7.56, 18.67], [3.56, 8.74, 18.67], [3.24, 5.83, 18.67], [5.11, 5.9, 19.57], [0.02, 8.85, 20.14], [4.25, 7.23, 21.03], [1.5, 6.04, 21.09], [4.41, 4.46, 21.02], [2.65, 7.36, 21.9], [0.03, 5.91, 22.5], [3.36, 5.97, 23.07], [0.79, 7.21, 23.58], [3.25, 8.74, 23.12], [2.62, 4.28, 23.68], [1.82, 1.06, 46.86], [0.01, 7.74, 46.87], [1.82, 5.49, 46.86], [0.01, 3.32, 46.87], [3.47, 6.61, 46.39], [3.47, 2.19, 46.39], [0.92, 8.82, 45.78], [0.92, 4.39, 45.78], [4.48, 0.97, 45.31], [2.47, 7.83, 45.31], [4.48, 5.4, 45.31], [2.47, 3.4, 45.31], [5.05, 7.84, 44.09], [1.91, 0.97, 44.09], [5.05, 3.41, 44.1], [1.92, 5.4, 44.09], [3.48, 8.84, 43.68], [3.48, 4.41, 43.68], [0.93, 6.62, 42.77], [0.93, 2.19, 42.77], [2.7, 7.69, 42.55], [4.26, 1.13, 42.55], [2.7, 3.26, 42.55], [4.26, 5.55, 42.55], [1.74, 1.06, 41.13], [0.11, 7.75, 41.13], [1.74, 5.49, 41.13], [0.11, 3.32, 41.13], [3.48, 6.62, 40.95], [3.48, 2.19, 40.95], [0.93, 8.83, 39.95], [0.93, 4.41, 39.95], [4.41, 0.96, 39.62], [2.55, 7.86, 39.62], [4.41, 5.38, 39.62], [2.55, 3.43, 39.62], [5.11, 7.86, 38.35], [1.86, 0.96, 38.35], [5.11, 3.43, 38.35], [1.86, 5.38, 38.35], [3.48, 8.84, 38.02], [3.48, 4.41, 38.02], [0.93, 6.62, 37.01], [0.93, 2.2, 37.01], [2.67, 7.75, 36.84], [4.3, 1.07, 36.84], [2.67, 3.32, 36.84], [4.3, 5.49, 36.84], [1.74, 1.06, 35.5], [0.11, 7.75, 35.5], [1.74, 5.49, 35.5], [0.11, 3.32, 35.5], [3.48, 6.62, 35.32], [3.48, 2.19, 35.32], [0.93, 8.83, 34.32], [0.93, 4.41, 34.32], [4.41, 0.96, 33.98], [2.55, 7.86, 33.98], [4.41, 5.38, 33.98], [2.55, 3.43, 33.98], [5.11, 7.86, 32.72], [1.86, 0.96, 32.72], [5.11, 3.43, 32.72], [1.86, 5.38, 32.72], [3.48, 8.84, 32.38], [3.48, 4.41, 32.38], [0.93, 6.62, 31.38], [0.93, 2.2, 31.38], [2.67, 7.75, 31.2], [4.3, 1.07, 31.2], [2.67, 3.32, 31.2], [4.3, 5.49, 31.2], [1.69, 1.15, 29.73], [0.16, 7.7, 29.78], [1.7, 5.56, 29.77], [0.16, 3.27, 29.75], [3.48, 6.63, 29.61], [3.48, 2.19, 29.59], [0.93, 8.81, 28.63], [0.95, 4.41, 28.62], [4.46, 0.98, 28.26], [2.55, 7.89, 28.29], [4.43, 5.4, 28.28], [2.52, 3.43, 28.27], [0.05, 7.86, 27.03], [1.95, 1.04, 26.93], [5.07, 3.41, 26.98], [1.89, 5.46, 27.04], [3.5, 0.02, 26.65], [3.52, 4.48, 26.68], [0.98, 6.68, 25.69], [0.96, 2.25, 25.62], [2.75, 7.69, 25.61], [4.45, 1.0, 25.45], [2.58, 3.47, 25.49], [4.36, 5.56, 25.57]], "relaxed_positions_A": [[2.55, 4.43, 6.89], [1.65, 2.77, 7.17], [4.13, 1.61, 7.17], [1.88, 0.04, 7.17], [5.11, 2.95, 7.97], [2.55, 1.48, 8.48], [0.86, 1.61, 9.34], [3.52, 2.87, 9.34], [0.73, 4.37, 9.34], [2.56, 4.43, 10.27], [5.11, 2.95, 10.84], [4.24, 1.29, 11.74], [1.56, 0.11, 11.74], [1.88, 3.02, 11.74], [2.56, 1.48, 12.57], [2.56, 4.43, 13.12], [3.43, 0.18, 13.95], [1.0, 1.36, 13.95], [3.24, 2.88, 13.95], [5.11, 2.95, 14.85], [2.56, 1.48, 15.55], [4.24, 4.24, 16.45], [1.56, 3.07, 16.45], [4.43, 1.55, 16.45], [2.56, 4.43, 17.28], [5.11, 2.95, 17.83], [3.43, 3.14, 18.67], [1.0, 4.31, 18.67], [0.68, 1.41, 18.67], [2.56, 1.48, 19.55], [2.53, 4.44, 20.27], [1.7, 2.74, 21.17], [4.18, 1.55, 21.13], [1.81, 0.05, 21.19], [5.11, 2.97, 22.01], [2.59, 1.45, 22.48], [1.08, 1.71, 23.59], [3.63, 2.78, 23.25], [0.69, 4.37, 23.3], [5.11, 0.06, 23.92], [5.11, 8.86, 6.89], [4.21, 7.2, 7.17], [1.57, 6.04, 7.17], [4.44, 4.47, 7.17], [2.55, 7.38, 7.97], [5.11, 5.9, 8.48], [3.42, 6.04, 9.34], [0.97, 7.3, 9.34], [3.28, 8.8, 9.34], [5.11, 0.0, 10.27], [2.56, 7.38, 10.84], [1.68, 5.72, 11.74], [4.11, 4.54, 11.74], [4.43, 7.45, 11.74], [5.11, 5.9, 12.57], [5.11, 8.86, 13.12], [0.88, 4.61, 13.95], [3.56, 5.79, 13.95], [0.68, 7.31, 13.95], [2.56, 7.38, 14.85], [5.11, 5.9, 15.55], [1.68, 8.67, 16.45], [4.11, 7.49, 16.45], [1.88, 5.97, 16.45], [5.11, 8.86, 17.28], [2.56, 7.38, 17.83], [0.88, 7.56, 18.67], [3.56, 8.74, 18.67], [3.24, 5.83, 18.67], [5.11, 5.9, 19.54], [0.01, 8.84, 20.24], [4.2, 7.2, 21.12], [1.49, 6.06, 21.17], [4.44, 4.44, 21.11], [2.6, 7.37, 22.04], [-0.01, 5.88, 22.51], [3.37, 5.97, 23.18], [0.86, 7.17, 23.6], [3.28, 8.75, 23.22], [2.59, 4.33, 23.86], [1.83, 1.08, 46.81], [0.02, 7.76, 46.82], [1.83, 5.5, 46.81], [0.02, 3.33, 46.82], [3.49, 6.63, 46.34], [3.49, 2.21, 46.34], [0.93, 8.84, 45.73], [0.93, 4.41, 45.73], [4.49, 0.99, 45.26], [2.49, 7.85, 45.26], [4.49, 5.42, 45.26], [2.48, 3.42, 45.26], [5.06, 7.85, 44.04], [1.93, 0.99, 44.04], [5.06, 3.43, 44.04], [1.93, 5.42, 44.04], [3.49, 8.86, 43.63], [3.49, 4.43, 43.63], [0.94, 6.64, 42.72], [0.94, 2.21, 42.72], [2.72, 7.7, 42.5], [4.28, 1.14, 42.5], [2.72, 3.28, 42.5], [4.28, 5.57, 42.5], [1.75, 1.08, 41.08], [0.13, 7.77, 41.08], [1.75, 5.51, 41.08], [0.13, 3.34, 41.08], [3.5, 6.64, 40.9], [3.5, 2.21, 40.9], [0.94, 8.85, 39.9], [0.94, 4.42, 39.9], [4.43, 0.97, 39.56], [2.56, 7.88, 39.56], [4.43, 5.4, 39.56], [2.56, 3.45, 39.56], [5.12, 7.88, 38.3], [1.87, 0.98, 38.3], [5.12, 3.45, 38.3], [1.87, 5.4, 38.3], [3.5, 8.86, 37.96], [3.5, 4.43, 37.96], [0.94, 6.64, 36.96], [0.94, 2.21, 36.96], [2.69, 7.77, 36.79], [4.31, 1.08, 36.78], [2.69, 3.34, 36.79], [4.31, 5.51, 36.78], [1.75, 1.08, 35.45], [0.13, 7.77, 35.45], [1.75, 5.51, 35.45], [0.13, 3.34, 35.45], [3.5, 6.64, 35.27], [3.5, 2.21, 35.27], [0.94, 8.85, 34.27], [0.94, 4.42, 34.27], [4.43, 0.97, 33.93], [2.56, 7.88, 33.93], [4.43, 5.4, 33.93], [2.56, 3.45, 33.93], [5.12, 7.88, 32.67], [1.87, 0.98, 32.67], [5.12, 3.45, 32.67], [1.87, 5.4, 32.67], [3.5, 8.86, 32.33], [3.5, 4.43, 32.33], [0.94, 6.64, 31.33], [0.94, 2.21, 31.33], [2.69, 7.77, 31.15], [4.31, 1.08, 31.15], [2.69, 3.34, 31.15], [4.31, 5.51, 31.15], [1.72, 1.16, 29.77], [0.16, 7.7, 29.77], [1.72, 5.59, 29.79], [0.16, 3.27, 29.79], [3.5, 6.65, 29.64], [3.5, 2.2, 29.64], [0.93, 8.86, 28.63], [0.97, 4.41, 28.65], [4.45, 0.99, 28.31], [2.58, 7.89, 28.32], [4.42, 5.42, 28.33], [2.56, 3.44, 28.34], [0.03, 7.85, 27.02], [1.89, 1.03, 27.0], [5.13, 3.42, 27.06], [1.9, 5.48, 27.08], [3.48, -0.02, 26.7], [3.54, 4.51, 26.76], [0.99, 6.66, 25.69], [0.93, 2.25, 25.69], [2.68, 7.7, 25.64], [4.39, 1.09, 25.57], [2.59, 3.39, 25.64], [4.41, 5.55, 25.63]], "largest_force_eV_per_A": 0.065}, "run_times": ["structure search with the learned potential PET-MAD and D3 (176 atoms): 319 s on 16 vCPUs (AMD EPYC).", "r²SCAN+rVV10 potentials and edges of a bulk crystal in our DFT code, 2 runs (10 to 24 atoms): 14 to 18 s each on 16 vCPUs (AMD EPYC).", "HSE06 band edges of a bulk crystal in our DFT code (10 atoms): 20 s on 16 vCPUs (AMD EPYC).", "HSE06 band edges of a bulk crystal in our DFT code (24 atoms): 15 s on 60 vCPUs (AMD EPYC).", "r²SCAN+rVV10 relaxation of a slab in our DFT code, 3 runs (80 to 176 atoms): 436 to 4,176 s each on 16 vCPUs (Intel Xeon).", "r²SCAN+rVV10 single point of a slab in our DFT code (176 atoms): 380 s on 60 vCPUs (Intel Xeon).", "r²SCAN+rVV10 single point of a slab in our DFT code, 2 runs (80 to 96 atoms): 165 s each on 16 vCPUs (Intel Xeon)."]}